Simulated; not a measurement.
{"series": "Ordered monolayers: R = 12,12,12-trifluorododecyl; bare monoclinic HfO₂(001); 3.79 molecules per nm²", "what_changes": "the head", "about": "These values are gathered from the members' own records, and the series may have further members that aren't given here. A pair of members is compared in the methods that have both. The methods disagree on it if two put it in opposite orders, each by more than any stated margin, and it's otherwise too close to tell if one is within that margin. Signs are counted likewise. A percentage is null where the mean size is within the margin. Agreement between methods doesn't show that they're right.", "quantities": [{"quantity": "the energy of the equation, per molecule, in eV", "methods_and_checks": ["Plane-wave PAW DFT in VASP 6.6.1, at 0 K with no vibrations. rev-vdW-DF2 relaxed the structures, and r²SCAN+rVV10, optB88-vdW and BEEF-vdW are single points on those. These calculations missed our marks against measured monolayers, as their changes of work function are off by 69 to 87%, mostly too negative, and their energies are unchecked. A second, harder search of 55 random layers found a packing over 0.1 eV lower for 3 of them, by up to 0.3 eV (16%). It moved their changes of work function, which depend strongly on the packing, by about 0.14 eV (12%) on average, and by up to 1.6 eV."], "members": [{"member": "R–COOH → RCOO* + H*", "note": "One of the face's O has moved by 0.8 Å under the layer, and the values include that change of the face.", "rev-vdW-DF2": -3.32, "r²SCAN+rVV10": -3.62, "optB88-vdW": -3.9, "BEEF-vdW": -2.59}, {"member": "R–SH → RS* + H*", "rev-vdW-DF2": -2.4, "r²SCAN+rVV10": -2.69, "optB88-vdW": -2.89, "BEEF-vdW": -1.67}], "agreement": {"margin": 0.1, "all methods": {"on_each_member's_sign": {"agree": 2, "disagree": 0}, "on_each_pair's_order": {"agree": 1, "disagree": 0}}, "r²SCAN+rVV10 against rev-vdW-DF2": {"on_each_member's_sign": {"agree": 2, "disagree": 0}, "on_each_pair's_order": {"agree": 1, "disagree": 0}, "mean_difference": -0.295, "mean_absolute_difference_as_percent_of_the_mean_size": 10.3, "mean_absolute_difference_in_changes_between_members_as_percent_of_their_mean_size": 1.1}, "optB88-vdW against rev-vdW-DF2": {"on_each_member's_sign": {"agree": 2, "disagree": 0}, "on_each_pair's_order": {"agree": 1, "disagree": 0}, "mean_difference": -0.535, "mean_absolute_difference_as_percent_of_the_mean_size": 18.7, "mean_absolute_difference_in_changes_between_members_as_percent_of_their_mean_size": 9.8}, "BEEF-vdW against rev-vdW-DF2": {"on_each_member's_sign": {"agree": 2, "disagree": 0}, "on_each_pair's_order": {"agree": 1, "disagree": 0}, "mean_difference": 0.73, "mean_absolute_difference_as_percent_of_the_mean_size": 25.5, "mean_absolute_difference_in_changes_between_members_as_percent_of_their_mean_size": 0.0}}}, {"quantity": "the change of work function, in eV", "methods_and_checks": ["Plane-wave PAW DFT in VASP 6.6.1, at 0 K with no vibrations. rev-vdW-DF2 relaxed the structures, and r²SCAN+rVV10, optB88-vdW and BEEF-vdW are single points on those. These calculations missed our marks against measured monolayers, as their changes of work function are off by 69 to 87%, mostly too negative, and their energies are unchecked. A second, harder search of 55 random layers found a packing over 0.1 eV lower for 3 of them, by up to 0.3 eV (16%). It moved their changes of work function, which depend strongly on the packing, by about 0.14 eV (12%) on average, and by up to 1.6 eV."], "members": [{"member": "R–COOH → RCOO* + H*", "note": "One of the face's O has moved by 0.8 Å under the layer, and the values include that change of the face.", "rev-vdW-DF2": -1.05, "r²SCAN+rVV10": -1.09, "optB88-vdW": -1.06, "BEEF-vdW": -1.01}, {"member": "R–SH → RS* + H*", "rev-vdW-DF2": 0.29, "r²SCAN+rVV10": 0.33, "optB88-vdW": 0.31, "BEEF-vdW": 0.37}], "agreement": {"margin": 0.3, "all methods": {"on_each_member's_sign": {"agree": 1, "disagree": 0, "too_close_to_tell": 1}, "on_each_pair's_order": {"agree": 1, "disagree": 0}}, "r²SCAN+rVV10 against rev-vdW-DF2": {"on_each_member's_sign": {"agree": 1, "disagree": 0, "too_close_to_tell": 1}, "on_each_pair's_order": {"agree": 1, "disagree": 0}, "mean_difference": 0.0, "mean_absolute_difference_as_percent_of_the_mean_size": 6.0, "mean_absolute_difference_in_changes_between_members_as_percent_of_their_mean_size": 6.0}, "optB88-vdW against rev-vdW-DF2": {"on_each_member's_sign": {"agree": 1, "disagree": 0, "too_close_to_tell": 1}, "on_each_pair's_order": {"agree": 1, "disagree": 0}, "mean_difference": 0.005, "mean_absolute_difference_as_percent_of_the_mean_size": 2.2, "mean_absolute_difference_in_changes_between_members_as_percent_of_their_mean_size": 2.2}, "BEEF-vdW against rev-vdW-DF2": {"on_each_member's_sign": {"agree": 1, "disagree": 0, "too_close_to_tell": 1}, "on_each_pair's_order": {"agree": 1, "disagree": 0}, "mean_difference": 0.06, "mean_absolute_difference_as_percent_of_the_mean_size": 9.0, "mean_absolute_difference_in_changes_between_members_as_percent_of_their_mean_size": 3.0}}}]}